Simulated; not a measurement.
{"property": "local vibrational modes of a defect", "host": "zinc-blende GaP", "formula": "GaP", "defect": "Cd on a site of Ga paired with O on a site of P", "symbol": "Cd_Ga–O_P", "charge": "0", "space_group_of_the_host": "F-43m", "series": ["Local modes of O on a site of P paired with another defect, in zinc-blende GaP", "Local modes of Cd_Ga–O_P in zinc-blende GaP, by charge", "Local modes of Cd_Ga–O_P(0) across hosts"], "method": "Every value is calculated by DFT, and not measured, in the plane-wave PAW program VASP 6.6.1, and is in the meta-GGA r²SCAN unless it's under another method's name. The cell has 64 sites, on the lattice of r²SCAN in our DFT code, with a shifted 2×2×2 k-mesh, a cutoff of 500 eV and the PAW files Cd_GW, Ga_d_GW, O_GW_new and P_GW. Each run began with a rough one in PBEsol. The form and spin that it starts from were the lowest at this charge in HSE06, in a search of many sites, shapes and spins in our DFT code, on an earlier build, in which this charge is stable for some Fermi levels. That leaves out states whose carrier spreads into the host's bands. Such a search misses a lower form in about 4% of cases. r²SCAN relaxed that start, and moved the light atom (O#1) by ±0.02 Å along three axes. The other force constants began as the perfect supercell's in r²SCAN, with guessed springs for new bonds. Those that a local mode needs were then calculated, by further moves along it, until at least 95% of it lay along calculated moves. That analysis is by our own code. To compare methods, r²SCAN, the screened hybrid HSE06 and the GGAs PBEsol and RPBE were each set to relax the defect in a cell of 64 sites with one k-point, and to move it there along the highest of those modes, up to three (only the highest of a degenerate set), allowing for a small change in their shape. All keep that one lattice. Each method's own would change its values. There is no dispersion term, spin–orbit coupling, temperature or zero-point expansion of the lattice.", "lab_check": "For modes of heavier atoms, r²SCAN passed a check against 45 measured lines in semiconductors, with none in an oxide. It found no mode for one. Its harmonic values of the rest were 2.0% off on average and 9% at worst, and its changes between defects in one host were 8% off, with the right sign in 269 of the 270 that were over 3%. HSE06 was about 2% off, and PBEsol and RPBE 3 to 4% too low. Over both H and heavier atoms, 45 isotope shifts were 4.6% off. Most of the measured lines were read in abstracts, reviews and tables, and no mode in a gap of the host's bands was among them.", "known_error": "No larger cell was tried in this host. In silicon, a cell of this size with this k-mesh mostly gave wavenumbers up to 3% lower than one of 216 sites, and another structure for H beside Pt or Ag. Harder PAW files at 950 eV changed 115 defects' modes by 0.5% on average and 7% at most. Moving every atom changed three defects' by at most 0.2%. A mode near a band's edge can count as local in one cell and not in another, and one can be missed if it's weakly localised, above all in a gap, or if it lies mostly on a displaced neighbour. Under 1,000 cm⁻¹ HSE06's values, which come from its forces, are now and then rough. ", "definitions": "A local mode here lies outside the perfect crystal's phonon bands (over 1% above their top, or in a gap and 2.5% clear of them), and has at least 30% of its kinetic energy on the light atoms and their neighbours. The defect's other atoms may have modes of their own, which are given apart, and only where they were calculated and lie over 2% above the bands. The point group is that of the atoms within about 3 Å of the defect, to 0.05 Å. Modes that it makes degenerate are given as one, at their mean, since the cell's shape and its k-points can split them, and can lower the point group too. Wavenumbers are harmonic unless they're called anharmonic, and are for each element's commonest isotope. Whether a mode shows in infrared absorption or Raman scattering isn't calculated. A light atom's force constants and own wavenumbers are with every other atom held, along its three principal axes, and aren't lines of a spectrum. Its quartiles are those of the wavenumbers among which its kinetic energy along that axis is shared once all atoms move. Inside the host's bands these are rough, since they rest mostly on the perfect crystal's force constants, and are no sharp lines. A small v is a vacancy.", "structure_in_r²SCAN": {"shape": "One Cd lies on a 4-fold site of Ga, with 3 P at 2.50 Å and 1 O at 2.55 Å. One O lies 0.32 Å from a 4-fold site of P, with 3 Ga at 2.07 Å and 1 Cd at 2.55 Å. Those two atoms are 2.55 Å apart.", "point_group": "C3v", "atoms_Å": {"O#1": "0.000 0.000 0.000", "Ga#2": "1.383 -1.092 1.092", "Ga#3": "-1.092 -1.092 -1.383", "Ga#4": "-1.091 1.384 1.092", "Cd#5": "1.474 1.474 -1.475"}, "largest_force_left_eV/Å": 0.006}, "electrons_in_r²SCAN": {"net_spin_μB": 0, "least_gap_within_one_spin_at_the_k_point_eV": 1.48, "energies_of_other_net_spins_above_it_unrelaxed_with_64_sites_and_one_k_point_eV": {"2 μB": 1.67}}, "top_of_the_host's_phonon_bands_in_r²SCAN": "398 cm⁻¹, from the force constants of a perfect cell of 216 sites. Those lack the long-range field of the longest longitudinal optical waves, which may lie higher, or in a gap. Without that field a gap among the optical bands can also close, and a mode in it then isn't listed.", "local_modes": [{"r²SCAN_wavenumber_cm⁻¹": 291, "degeneracy": 1, "lies": "in the gap between the host's phonon bands, from 255 to 329 cm⁻¹", "shares_of_its_kinetic_energy": {"O#1": 0.77, "Ga#2": 0.02, "Ga#3": 0.02, "Ga#4": 0.02}, "moves_for_a_longest_of_1": {"O#1": "-0.58 -0.58 0.58", "Ga#2": "0.02 0.06 -0.06", "Ga#3": "0.06 0.06 -0.02", "Ga#4": "0.06 0.02 -0.06"}, "changes_of_bonds_with_those_moves": {"O#1–Ga#4": -0.27, "O#1–Ga#3": -0.27, "O#1–Ga#2": -0.27, "O#1–Cd#5": 0.99}, "direction_of_O#1's_move": "0° from a ⟨111⟩ direction", "isotopes_in_r²SCAN": [{"change": "¹⁸O in place of ¹⁶O at O#1", "wavenumber_cm⁻¹": 278, "shift_cm⁻¹": -13.0}], "by_method_with_64_sites_and_one_k_point_cm⁻¹": {"r²SCAN": 289, "HSE06": 301, "PBEsol": 275, "RPBE": 283}, "methods'_range_as_%_of_their_mean": 9.2}], "light_atoms_in_r²SCAN": [{"atom": "O#1", "neighbours_Å": {"Ga#4": 2.073, "Ga#3": 2.073, "Ga#2": 2.073, "Cd#5": 2.554}, "principal_axes": [{"axis": "0.81 -0.49 0.32", "force_constant_eV/Å²": 7.05, "own_wavenumber_cm⁻¹": 346, "quartiles_cm⁻¹": [330, 350, 370]}, {"axis": "0.10 0.65 0.75", "force_constant_eV/Å²": 7.04, "own_wavenumber_cm⁻¹": 346, "quartiles_cm⁻¹": [330, 350, 370]}, {"axis": "0.58 0.58 -0.58", "force_constant_eV/Å²": 4.93, "own_wavenumber_cm⁻¹": 290, "quartiles_cm⁻¹": [290, 290, 290]}]}], "bonds_by_method_with_64_sites_and_one_k_point_Å": {"mean from O#1 to Ga#4, Ga#3 and Ga#2": {"r²SCAN": 2.071, "HSE06": 2.055, "PBEsol": 2.069, "RPBE": 2.089}}, "host_crystal": {"primitive_cell_Å": ["2.7260 -2.7260 0.0000", "-2.7260 0.0000 -2.7260", "2.7260 2.7260 0.0000"], "supercell_matrices": {"64 sites": [[-2, -4, -2], [-2, 0, 2], [-2, 0, -2]]}}, "run_times": ["r²SCAN relaxation, force constants and local modes, in VASP, in the small cell, on a 2×2×2 k-mesh (64 atoms): 2,599 s on 32 vCPUs (AMD EPYC).", "r²SCAN relaxation and displacements, in VASP, in the small cell (64 atoms): 1,110 s on 16 vCPUs (AMD EPYC).", "HSE06 relaxation and displacements, in VASP, in the small cell (64 atoms): 2,076 s on 32 vCPUs (Intel Xeon).", "PBEsol relaxation and displacements, in VASP, in the small cell (64 atoms): 351 s on 16 vCPUs (AMD EPYC).", "RPBE relaxation and displacements, in VASP, in the small cell (64 atoms): 255 s on 16 vCPUs (AMD EPYC).", "r²SCAN single point at another spin, in VASP, in the small cell (64 atoms): 297 s on 16 vCPUs (AMD EPYC)."]}